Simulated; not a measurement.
{"material": "P-6m2 InSe(0001) on Pnma SrCaSn(100)", "family": "junctions of semiconductors and insulators", "design": {"substrate": "SrCaSn", "film": "InSe P-6m2", "fit": 1}, "method": "One abrupt interface between two stoichiometric slabs in vacuum, at 0 K, with the film strained to the substrate. Indices are on the axes of each space group's standard setting. Each crystal was relaxed beforehand in r²SCAN+rVV10 in VASP. The learned potential PET-MAD ranked its faces and endings, and with D3 chose the arrangement, and but for magnetic metals and some other magnets set the film's thinning and inner displacements and each slab's far face, which DFT holds as they are. r²SCAN+rVV10 in our DFT code (PAW, 480 eV, dipole correction) relaxed up to 6 Å on each side of the interface, and the same atoms of each slab alone, for up to three pairs of endings. The values are those of the pair with the highest work of separation less the cost of its two cuts, which is the potential's less what the bare slabs gain in DFT. Band edges are those of the unstrained bulk crystals in HSE06, plus any spin–orbit shift from r²SCAN in VASP, lined up by the atoms' potentials in each slab's middle, and followed to the interface along any field there.", "check_against_measurements": {"summary": "The valence offsets were compared with published measurements on 103 pairs, whatever face was measured, and the conduction offsets on 40, many of them derived from measured gaps. They were 0.91 and 0.93 eV off (root mean square). Half of the valence offsets were within 0.38 eV, but 19 missed by over 1 eV, and the worst by 3.9 eV. Sorted afterwards, those with a face that is said to be made neutral by a partly filled plane, or with a warning of a field, did no better than predicting no change, and those with a gap of over 6 eV were about 1.2 eV off. The work and the dipole are unchecked. About a fifth of the library was added after this comparison: most of its magnets, ordered alloys and semimetals, every crystal of over 24 atoms, and those with Pr, Nd or a noble gas.", "properties": {"valence offset": {"bar": "missed, with a mean error in a change of 0.92 eV, against a bar of 0.35 and 1.76 for predicting no change", "least_change_taken_as_resolved": "0.95 eV"}, "conduction offset": {"bar": "missed, with a mean error in a change of 0.70 eV, against a bar of 0.35 and 1.42 for predicting no change", "least_change_taken_as_resolved": "0.95 eV"}}}, "warnings": ["Nothing tests how far the two crystals would react in time, or whether this interface could be grown. Other faces, endings or oxygen contents can give very different values."], "caution": "Some of these results are doubtful; see the notes after them.", "substrate": {"formula": "SrCaSn", "space_group": "Pnma", "lattice_lengths_A": [8.417, 5.141, 9.607], "face": "(100)", "cells_in_the_ending": 1, "outer_planes_before_relaxing": "Sr, Ca at 1.1 Å, Sn₂ at 1.9 Å, Ca at 2.8 Å", "on_the_relaxed_bare_face": "each element's outermost atom lies at a depth of 0.0 Å for Sr, 0.6 Å for Ca and 1.3 Å for Sn", "hse06_gap_eV": 0.62, "r2scan_rvv10_gap_without_spin_orbit_coupling_eV": 0.57, "spin_orbit_coupling_included": true, "bare_ionisation_energy_eV": 2.39, "bare_electron_affinity_eV": 1.77}, "film": {"formula": "InSe", "space_group": "P-6m2", "lattice_lengths_A": [4.026, 4.026, 16.891], "face": "(0001)", "cells_in_the_ending": 1, "outer_planes_before_relaxing": "Se, In at 1.3 Å", "on_the_relaxed_bare_face": "each element's outermost atom lies at a depth of 0.0 Å for Se and 1.3 Å for In", "note": "The lattice lengths are the unstrained crystal's, and the bare levels the strained film's.", "hse06_gap_eV": 1.1, "r2scan_rvv10_gap_without_spin_orbit_coupling_eV": 0.79, "spin_orbit_coupling_included": true, "bare_ionisation_energy_eV": 5.66, "bare_electron_affinity_eV": 4.56}, "fit": "7 cells of InSe(0001) on 2 of SrCaSn(100), with [5-4-10] along [010], in 98.8 Å² and 184 atoms; the film is strained by +4.1% and −3.5% in the plane and −0.2% along its normal", "values": {"valence_offset_eV": -1.29, "conduction_offset_eV": -0.81, "work_of_separation_J_per_m2": 0.53, "shortest_distance_across_A": 3.08, "interface_dipole_eV": 1.98, "alignment": "a broken gap (type III), with the lower conduction edge in InSe and the higher valence edge in SrCaSn"}, "standard_errors": {"valence_offset_eV": 0.2, "conduction_offset_eV": 0.2, "interface_dipole_eV": 0.2}, "definitions": {"valence_offset_eV": "The film's valence edge less the substrate's.", "conduction_offset_eV": "The film's conduction edge less the substrate's.", "work_of_separation_J_per_m2": "The energy to part the interface into two relaxed slabs, with the film still strained.", "shortest_distance_across_A": "The shortest distance between an atom of the substrate and one of the film.", "interface_dipole_eV": "How far joining raises the film's levels against the substrate's, from where a common vacuum level puts them.", "standard_errors": "Rough allowances for tied endings, a field in a slab, charge in r²SCAN's bands or a semimetal's gap on the k-mesh. They aren't statistical, and leave out the method's own error."}, "search": ["the learned potential PET-MAD, with D3's dispersion, relaxed 32 placings, and has a work of separation of 0.77 J/m² for this one", "SrCaSn ends, before relaxing and in one cell of its face, in Sr, Ca at 1.1 Å, Sn₂ at 1.9 Å, Ca at 2.8 Å", "InSe ends, before relaxing and in one cell of its face, in Se, In at 1.3 Å"], "other_endings": [], "bonding": "shortest distance across 3.08 Å (Se–Sr, the film's atom first); contacts within 1.17 times their covalent radii and 0.7 Å of both atoms' shortest: Se–Sr 6.1 per nm² at 3.08–3.54 Å, Se–Ca 3.0 per nm² at 3.11–3.35 Å", "structure": {"cell_A": [[-10.282, 0.0, 0.0], [-5.141, -9.607, 0.0], [0.0, 0.0, 71.68]], "symbols": "Sr Ca Sn Sn Ca Sr Sr Ca Sn Sn Ca Sr Sr Ca Sn Sn Ca Sr Sr Ca Sn Sn Ca Sr Sr Ca Sn Sn Ca Sr Sr Ca Sn Sn Ca Sr Sr Ca Sn Sn Ca Sr Sr Ca Sn Sn Ca Sr Sr Ca Sn Sn Ca Sr Sr Ca Sn Sn Ca Sr Sr Ca Sn Sn Ca Sr Sr Ca Sn Sn Ca Sr Se In In Se Se In In Se Se In In Se Se In In Se Se In In Se Se In In Se Se In In Se Se In In Se Se In In Se Se In In Se Se In In Se Se In In Se Se In In Se Se In In Se Se In In Se Se In In Se Se In In Se Se In In Se Se In In Se Se In In Se Se In In Se Se In In Se Se In In Se Se In In Se Se In In Se Se In In Se Se In In Se Se In In Se", "substrate_atoms": 72, "positions_from_the_learned_potential_A": [[-9.0, -1.72, 7.17], [-9.0, -5.65, 7.81], [-6.43, -3.66, 8.43], [-9.0, -8.51, 9.02], [-6.42, -0.55, 9.67], [-6.43, -6.52, 10.63], [-8.99, -3.03, 11.06], [-9.0, -8.91, 12.17], [-6.43, -1.05, 12.88], [-9.0, -5.86, 13.11], [-6.43, -4.12, 13.84], [-6.43, -7.86, 14.91], [-9.0, -1.75, 15.28], [-9.0, -5.48, 16.35], [-6.43, -3.75, 17.08], [-9.0, -8.55, 17.32], [-6.43, -0.68, 18.05], [-6.43, -6.56, 19.12], [-9.0, -3.05, 19.49], [-9.0, -8.93, 20.56], [-6.43, -1.05, 21.29], [-9.0, -5.86, 21.53], [-6.43, -4.12, 22.26], [-6.43, -7.86, 23.33], [-9.0, -1.75, 23.7], [-9.0, -5.48, 24.77], [-6.43, -3.75, 25.5], [-9.0, -8.55, 25.73], [-6.43, -0.69, 26.43], [-6.41, -6.51, 27.65], [-9.01, -3.12, 28.06], [-8.97, -9.06, 28.93], [-6.41, -1.17, 29.5], [-9.01, -5.94, 29.97], [-6.41, -3.96, 31.06], [-6.48, -7.8, 31.55], [-3.86, -1.72, 7.17], [-3.86, -5.65, 7.81], [-11.57, -3.66, 8.43], [-14.14, -8.51, 9.02], [-1.28, -0.55, 9.67], [-11.57, -6.52, 10.63], [-3.85, -3.03, 11.06], [-14.14, -8.91, 12.17], [-1.29, -1.05, 12.88], [-3.86, -5.86, 13.11], [-11.57, -4.12, 13.84], [-11.57, -7.86, 14.91], [-3.86, -1.75, 15.28], [-3.86, -5.48, 16.35], [-11.57, -3.75, 17.08], [-14.14, -8.55, 17.32], [-1.29, -0.68, 18.05], [-11.57, -6.56, 19.12], [-3.86, -3.05, 19.49], [-14.14, -8.93, 20.56], [-1.29, -1.05, 21.29], [-3.86, -5.86, 21.53], [-11.57, -4.12, 22.26], [-11.57, -7.86, 23.33], [-3.86, -1.75, 23.7], [-3.86, -5.48, 24.77], [-11.57, -3.75, 25.5], [-14.14, -8.55, 25.73], [-1.28, -0.69, 26.45], [-11.58, -6.52, 27.67], [-3.83, -3.13, 28.07], [-14.14, -9.06, 29.01], [-1.29, -1.15, 29.57], [-3.84, -5.95, 30.01], [-11.56, -3.96, 31.17], [-11.44, -8.01, 31.53], [-2.14, -0.17, 64.51], [-11.01, -2.03, 63.25], [-11.01, -2.04, 60.45], [-2.14, -0.18, 59.2], [-5.05, -9.3, 56.07], [-2.17, -0.18, 54.81], [-2.17, -0.19, 52.02], [-5.05, -9.31, 50.77], [-2.14, -0.17, 47.64], [-11.01, -2.03, 46.39], [-11.01, -2.04, 43.6], [-2.14, -0.18, 42.34], [-5.05, -9.3, 39.21], [-2.18, -0.19, 37.97], [-2.23, -0.29, 35.12], [-5.06, -9.3, 33.87], [-11.68, -4.29, 64.51], [-10.27, -6.15, 63.25], [-10.28, -6.16, 60.45], [-11.69, -4.29, 59.2], [-9.46, -3.81, 56.07], [-11.72, -4.3, 54.81], [-11.72, -4.31, 52.02], [-9.46, -3.82, 50.77], [-11.69, -4.29, 47.64], [-10.27, -6.15, 46.39], [-10.28, -6.16, 43.6], [-11.69, -4.29, 42.34], [-9.46, -3.81, 39.21], [-11.72, -4.29, 38.0], [-11.72, -4.2, 35.2], [-9.53, -3.81, 33.69], [-8.75, -1.54, 64.51], [-7.33, -3.41, 63.25], [-7.34, -3.41, 60.45], [-8.75, -1.55, 59.2], [-6.52, -1.07, 56.07], [-8.78, -1.56, 54.81], [-8.78, -1.56, 52.02], [-6.52, -1.07, 50.77], [-8.75, -1.54, 47.64], [-7.34, -3.4, 46.39], [-7.34, -3.41, 43.6], [-8.75, -1.55, 42.34], [-6.52, -1.07, 39.21], [-8.79, -1.56, 37.96], [-8.79, -1.63, 35.11], [-6.56, -1.09, 33.73], [-8.01, -5.66, 64.51], [-6.6, -7.52, 63.25], [-6.6, -7.53, 60.45], [-8.02, -5.67, 59.2], [-5.79, -5.18, 56.07], [-8.05, -5.67, 54.81], [-8.05, -5.68, 52.02], [-5.79, -5.19, 50.77], [-8.02, -5.66, 47.64], [-6.6, -7.52, 46.39], [-6.6, -7.53, 43.6], [-8.02, -5.67, 42.34], [-5.79, -5.18, 39.21], [-8.05, -5.67, 37.96], [-8.2, -5.69, 35.1], [-5.9, -5.25, 33.78], [-5.07, -2.91, 64.51], [-3.66, -4.78, 63.25], [-3.67, -4.78, 60.45], [-5.08, -2.92, 59.2], [-2.85, -2.44, 56.07], [-5.11, -2.93, 54.81], [-5.11, -2.94, 52.02], [-2.85, -2.44, 50.77], [-5.08, -2.92, 47.64], [-3.66, -4.78, 46.39], [-3.67, -4.78, 43.6], [-5.08, -2.92, 42.34], [-2.85, -2.44, 39.21], [-5.11, -2.93, 37.96], [-5.12, -2.94, 35.1], [-2.88, -2.52, 33.68], [-4.34, -7.03, 64.51], [-13.21, -8.89, 63.25], [-13.21, -8.9, 60.45], [-4.35, -7.04, 59.2], [-12.4, -6.56, 56.07], [-4.37, -7.05, 54.81], [-4.38, -7.05, 52.02], [-12.4, -6.56, 50.77], [-4.35, -7.03, 47.64], [-13.21, -8.89, 46.39], [-13.21, -8.9, 43.6], [-4.35, -7.04, 42.34], [-12.4, -6.56, 39.21], [-4.39, -7.04, 38.0], [-4.44, -7.05, 35.2], [-12.39, -6.55, 34.03], [-10.95, -8.4, 64.51], [-4.4, -0.66, 63.25], [-4.4, -0.67, 60.45], [-10.96, -8.41, 59.2], [-8.73, -7.93, 56.07], [-10.98, -8.42, 54.81], [-10.99, -8.42, 52.02], [-8.73, -7.93, 50.77], [-10.96, -8.41, 47.64], [-4.4, -0.66, 46.39], [-4.4, -0.67, 43.6], [-10.96, -8.41, 42.34], [-8.73, -7.93, 39.21], [-10.98, -8.43, 38.04], [-11.02, -8.56, 35.27], [-8.82, -8.01, 33.79]], "relaxed_positions_A": [[-9.0, -1.72, 7.17], [-9.0, -5.65, 7.81], [-6.43, -3.66, 8.43], [-9.0, -8.51, 9.02], [-6.42, -0.55, 9.67], [-6.43, -6.52, 10.63], [-8.99, -3.03, 11.06], [-9.0, -8.91, 12.17], [-6.43, -1.05, 12.88], [-9.0, -5.86, 13.11], [-6.43, -4.12, 13.84], [-6.43, -7.86, 14.91], [-9.0, -1.75, 15.28], [-9.0, -5.48, 16.35], [-6.43, -3.75, 17.08], [-9.0, -8.55, 17.32], [-6.43, -0.68, 18.05], [-6.43, -6.56, 19.12], [-9.0, -3.05, 19.49], [-9.0, -8.93, 20.56], [-6.43, -1.05, 21.29], [-9.0, -5.86, 21.53], [-6.43, -4.12, 22.26], [-6.43, -7.86, 23.33], [-9.0, -1.75, 23.7], [-9.0, -5.48, 24.77], [-6.43, -3.75, 25.5], [-9.0, -8.55, 25.73], [-6.43, -0.7, 26.42], [-6.4, -6.53, 27.59], [-9.02, -3.1, 28.04], [-8.97, -9.04, 28.92], [-6.4, -1.15, 29.55], [-9.01, -5.92, 30.03], [-6.39, -3.99, 30.97], [-6.48, -7.8, 31.53], [-3.86, -1.72, 7.17], [-3.86, -5.65, 7.81], [-11.57, -3.66, 8.43], [-14.14, -8.51, 9.02], [-1.28, -0.55, 9.67], [-11.57, -6.52, 10.63], [-3.85, -3.03, 11.06], [-14.14, -8.91, 12.17], [-1.29, -1.05, 12.88], [-3.86, -5.86, 13.11], [-11.57, -4.12, 13.84], [-11.57, -7.86, 14.91], [-3.86, -1.75, 15.28], [-3.86, -5.48, 16.35], [-11.57, -3.75, 17.08], [-14.14, -8.55, 17.32], [-1.29, -0.68, 18.05], [-11.57, -6.56, 19.12], [-3.86, -3.05, 19.49], [-14.14, -8.93, 20.56], [-1.29, -1.05, 21.29], [-3.86, -5.86, 21.53], [-11.57, -4.12, 22.26], [-11.57, -7.86, 23.33], [-3.86, -1.75, 23.7], [-3.86, -5.48, 24.77], [-11.57, -3.75, 25.5], [-14.14, -8.55, 25.73], [-1.28, -0.7, 26.44], [-11.57, -6.53, 27.61], [-3.83, -3.12, 28.03], [-14.13, -9.03, 29.0], [-1.28, -1.12, 29.61], [-3.83, -5.94, 30.04], [-11.59, -3.94, 31.13], [-11.43, -7.95, 31.5], [-2.1, -0.17, 64.46], [-10.98, -2.04, 63.21], [-10.98, -2.04, 60.41], [-2.11, -0.18, 59.15], [-5.02, -9.3, 56.03], [-2.14, -0.19, 54.77], [-2.14, -0.19, 51.98], [-5.02, -9.31, 50.72], [-2.11, -0.18, 47.6], [-10.98, -2.04, 46.34], [-10.98, -2.04, 43.55], [-2.11, -0.18, 42.3], [-5.02, -9.3, 39.17], [-2.14, -0.2, 37.91], [-2.31, -0.29, 35.1], [-5.11, -9.32, 33.9], [-11.65, -4.29, 64.46], [-10.24, -6.15, 63.21], [-10.25, -6.16, 60.41], [-11.66, -4.3, 59.15], [-9.43, -3.81, 56.03], [-11.69, -4.3, 54.77], [-11.69, -4.31, 51.98], [-9.43, -3.82, 50.72], [-11.66, -4.29, 47.6], [-10.24, -6.15, 46.34], [-10.25, -6.16, 43.55], [-11.66, -4.3, 42.3], [-9.43, -3.81, 39.17], [-11.69, -4.3, 37.95], [-11.74, -4.19, 35.17], [-9.56, -3.82, 33.66], [-8.71, -1.55, 64.46], [-7.3, -3.41, 63.21], [-7.31, -3.41, 60.41], [-8.72, -1.55, 59.15], [-6.49, -1.07, 56.03], [-8.75, -1.56, 54.77], [-8.75, -1.57, 51.98], [-6.49, -1.08, 50.72], [-8.72, -1.55, 47.6], [-7.31, -3.41, 46.34], [-7.31, -3.41, 43.55], [-8.72, -1.55, 42.3], [-6.49, -1.07, 39.17], [-8.75, -1.56, 37.91], [-8.83, -1.65, 35.09], [-6.59, -1.06, 33.74], [-7.98, -5.66, 64.46], [-6.57, -7.53, 63.21], [-6.57, -7.53, 60.41], [-7.99, -5.67, 59.15], [-5.76, -5.19, 56.03], [-8.02, -5.68, 54.77], [-8.02, -5.68, 51.98], [-5.76, -5.19, 50.72], [-7.99, -5.67, 47.6], [-6.57, -7.53, 46.34], [-6.57, -7.53, 43.55], [-7.99, -5.67, 42.3], [-5.76, -5.19, 39.17], [-8.03, -5.68, 37.89], [-8.24, -5.69, 35.06], [-5.92, -5.24, 33.78], [-5.04, -2.92, 64.46], [-3.63, -4.78, 63.21], [-3.64, -4.79, 60.41], [-5.05, -2.92, 59.15], [-2.82, -2.44, 56.03], [-5.08, -2.93, 54.77], [-5.08, -2.94, 51.98], [-2.82, -2.45, 50.72], [-5.05, -2.92, 47.6], [-3.63, -4.78, 46.34], [-3.64, -4.79, 43.55], [-5.05, -2.92, 42.3], [-2.82, -2.44, 39.17], [-5.08, -2.93, 37.9], [-5.17, -2.94, 35.07], [-2.9, -2.52, 33.7], [-4.31, -7.04, 64.46], [-13.18, -8.9, 63.21], [-13.18, -8.9, 60.41], [-4.32, -7.04, 59.15], [-12.37, -6.56, 56.03], [-4.34, -7.05, 54.77], [-4.35, -7.06, 51.98], [-12.37, -6.56, 50.72], [-4.32, -7.04, 47.6], [-13.18, -8.9, 46.34], [-13.18, -8.9, 43.55], [-4.32, -7.04, 42.3], [-12.37, -6.56, 39.17], [-4.36, -7.05, 37.96], [-4.5, -7.07, 35.18], [-12.45, -6.53, 34.03], [-10.92, -8.41, 64.46], [-4.36, -0.66, 63.21], [-4.37, -0.67, 60.41], [-10.93, -8.41, 59.15], [-8.69, -7.93, 56.03], [-10.95, -8.42, 54.77], [-10.96, -8.43, 51.98], [-8.7, -7.94, 50.72], [-10.93, -8.41, 47.6], [-4.37, -0.66, 46.34], [-4.37, -0.67, 43.55], [-10.93, -8.41, 42.3], [-8.69, -7.93, 39.17], [-10.95, -8.43, 37.98], [-11.1, -8.53, 35.24], [-8.85, -8.0, 33.8]], "largest_force_eV_per_A": 0.021}, "notes_on_the_results": {"warnings": ["In r²SCAN's narrower gaps the two crystals' bands overlap, so charge that passes between them may make the offsets too small."]}, "run_times": ["structure search with the learned potential PET-MAD and D3 (184 atoms): 339 s on 16 vCPUs (AMD EPYC).", "r²SCAN+rVV10 potentials and edges of a bulk crystal in our DFT code, 2 runs (8 to 12 atoms): 7 to 11 s each on 16 vCPUs (AMD EPYC).", "HSE06 band edges of a bulk crystal in our DFT code, 2 runs (8 to 12 atoms): 10 to 14 s each on 16 vCPUs (AMD EPYC).", "r²SCAN+rVV10 relaxation of a slab in our DFT code, 3 runs (72 to 184 atoms): 81 to 1,572 s each on 16 vCPUs (AMD EPYC, Intel Xeon).", "r²SCAN+rVV10 single point of a slab in our DFT code (184 atoms): 314 s on 60 vCPUs (AMD EPYC).", "r²SCAN+rVV10 single point of a slab in our DFT code, 2 runs (72 to 112 atoms): 91 to 151 s each on 16 vCPUs (AMD EPYC)."]}